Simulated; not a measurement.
{"material": "R-3m Ge₄As₂Te₇(0001) on P6₃/m Ba₄Ta₂O₉(0001)", "family": "junctions of semiconductors and insulators", "design": {"substrate": "Ba4Ta2O9", "film": "Ge4As2Te7", "fit": 1}, "method": "One abrupt interface between two stoichiometric slabs in vacuum, at 0 K, with the film strained to the substrate. Indices are on the axes of each space group's standard setting. Each crystal was relaxed beforehand in r²SCAN+rVV10 in VASP. The learned potential PET-MAD ranked its faces and endings, and with D3 chose the arrangement, and but for magnetic metals and some other magnets set the film's thinning and inner displacements and each slab's far face, which DFT holds as they are. r²SCAN+rVV10 in our DFT code (PAW, 480 eV, dipole correction) relaxed up to 6 Å on each side of the interface, and the same atoms of each slab alone, for up to three pairs of endings. The values are those of the pair with the highest work of separation less the cost of its two cuts, which is the potential's less what the bare slabs gain in DFT. Band edges are those of the unstrained bulk crystals in HSE06, plus any spin–orbit shift, lined up by the atoms' potentials in each slab's middle, and followed to the interface along any field there. The spin–orbit shifts of Ge₄As₂Te₇ are HSE06's own, on that build. They're how far the whole zone's edges move, against the mean potential, when the coupling is turned on. The spin–orbit shifts of Ba₄Ta₂O₉ are from r²SCAN in VASP. For Ba₄Ta₂O₉, VASP's first run ended with a residual of over 0.02 in its density, so the shifts are a second's, which left the kinetic energy's density unmixed. A bare slab's levels follow its field only until a band edge reaches the Fermi level, but the dipole follows it all the way, as the joined cell's levels do.", "check_against_measurements": {"summary": "The valence offsets were compared with published measurements on 103 pairs, whatever face was measured, and the conduction offsets on 40, many of them derived from measured gaps. They were 0.91 and 0.93 eV off (root mean square). Half of the valence offsets were within 0.38 eV, but 19 missed by over 1 eV, and the worst by 3.9 eV. Sorted afterwards, those with a face that is said to be made neutral by a partly filled plane, or with a warning of a field, did no better than predicting no change, and those with a gap of over 6 eV were about 1.2 eV off. The work and the dipole are unchecked. About a fifth of the library was added after this comparison: most of its magnets, ordered alloys and semimetals, every crystal of over 24 atoms, and those with Pr, Nd or a noble gas.", "properties": {"valence offset": {"bar": "missed, with a mean error in a change of 0.92 eV, against a bar of 0.35 and 1.76 for predicting no change", "least_change_taken_as_resolved": "0.95 eV"}, "conduction offset": {"bar": "missed, with a mean error in a change of 0.70 eV, against a bar of 0.35 and 1.42 for predicting no change", "least_change_taken_as_resolved": "0.95 eV"}}}, "known_limit": "Our DFT code often warns that a k-mesh, which is shifted off Γ, lacks the crystal's symmetry. For 107 bulk crystals with that warning, the HSE06 gaps were within 0.1 eV of VASP's. Its effect on the slabs is untested.", "warnings": ["Only those faces of Ba₄Ta₂O₉ that have small cells were tried, so it may have one of lower energy.", "Nothing tests how far the two crystals would react in time, or whether this interface could be grown. Other faces, endings or oxygen contents can give very different values."], "caution": "Some of these results are doubtful; see the notes after them.", "substrate": {"formula": "Ba4Ta2O9", "space_group": "P6_3/m", "lattice_lengths_A": [6.069, 6.069, 16.417], "face": "(0001)", "cells_in_the_ending": 2, "outer_planes_before_relaxing": "Ba, O₆ at 1.8 Å, Ba₂ at 2.2 Å, Ta₂ at 2.6 Å", "on_the_relaxed_bare_face": "each element's outermost atom lies at a depth of 0.0 Å for Ba, 1.3 Å for O and 2.3 Å for Ta", "hse06_gap_eV": 5.6, "r2scan_rvv10_gap_without_spin_orbit_coupling_eV": 4.56, "spin_orbit_coupling_included": true, "bare_ionisation_energy_eV": 4.3, "bare_electron_affinity_eV": -1.3}, "film": {"formula": "Ge4As2Te7", "space_group": "R-3m", "lattice_lengths_A": [4.142, 4.142, 70.963], "face": "(0001)", "cells_in_the_ending": 1, "outer_planes_before_relaxing": "Te, As at 1.5 Å", "on_the_relaxed_bare_face": "each element's outermost atom lies at a depth of 0.0 Å for Te, 1.5 Å for As and 5.1 Å for Ge", "note": "The lattice lengths are the unstrained crystal's, and the bare levels the strained film's.", "hse06_gap_eV": 0.12, "r2scan_rvv10_gap_without_spin_orbit_coupling_eV": 0.11, "spin_orbit_coupling_included": true, "bare_ionisation_energy_eV": 4.29, "bare_electron_affinity_eV": 4.17}, "fit": "9 cells of Ge₄As₂Te₇(0001) on 4 of Ba₄Ta₂O₉(0001), with [2-1-10] along [1-210], in 127.6 Å² and 297 atoms; the film is strained by −2.3% and −2.3% in the plane and +2.6% along its normal", "values": {"valence_offset_eV": 0.56, "conduction_offset_eV": -4.92, "work_of_separation_J_per_m2": 0.22, "shortest_distance_across_A": 3.49, "interface_dipole_eV": 0.61, "alignment": "straddling (type I), with the lower conduction edge in Ge₄As₂Te₇ and the higher valence edge in Ge₄As₂Te₇"}, "standard_errors": {}, "definitions": {"valence_offset_eV": "The film's valence edge less the substrate's.", "conduction_offset_eV": "The film's conduction edge less the substrate's.", "work_of_separation_J_per_m2": "The energy to part the interface into two relaxed slabs, with the film still strained.", "shortest_distance_across_A": "The shortest distance between an atom of the substrate and one of the film.", "interface_dipole_eV": "How far joining raises the film's levels against the substrate's, from where a common vacuum level puts them."}, "search": ["the learned potential PET-MAD, with D3's dispersion, relaxed 96 placings, and has a work of separation of 0.40 J/m² for this one", "Ba₄Ta₂O₉(0001) is made neutral by a partly filled outer plane, and ends, before relaxing and in 2 cells of its face, in Ba, O₆ at 1.8 Å, Ba₂ at 2.2 Å, Ta₂ at 2.6 Å", "Ge₄As₂Te₇ ends, before relaxing and in one cell of its face, in Te, As at 1.5 Å"], "other_endings": [], "bonding": "shortest distance across 3.49 Å (Te–Ba, the film's atom first); contacts within 1.17 times their covalent radii and 0.7 Å of both atoms' shortest: Te–Ba 4.7 per nm² at 3.49–3.88 Å", "structure": {"cell_A": [[6.069, 10.513, 0.0], [-12.139, 0.0, 0.0], [0.0, 0.0, 61.44]], "symbols": "Ba O O O O O O Ba Ba Ta Ta Ba O O O Ba O O O Ta Ta Ba Ba O O O O O O Ba Ba O O O O O O Ba Ba Ta Ta Ba O O O Ba O O O Ta Ta Ba Ba O O O O O O Ba Ba O O O O O O Ba Ba Ta Ta Ba O O O Ba O O O Ta Ta Ba Ba O O O O O O Ba Ba O O O O O O Ba Ba Ta Ta Ba O O O Ba O O O Ta Ta Ba Ba O O O O O O Ba Ba O O O O O O Ba Ba Ta Ta Ba O O O Ba O O O Ta Ta Ba Ba O O O O O O Ba Ba O O O O O O Ba Ba Ta Ta Ba O O O Ba O O O Ta Ta Ba Ba O O O O O O Ba Te As Te Ge Te Ge Te Ge Te Ge Te As Te Te As Te Ge Te Ge Te Ge Te Ge Te As Te Te As Te Ge Te Ge Te Ge Te Ge Te As Te Te As Te Ge Te Ge Te Ge Te Ge Te As Te Te As Te Ge Te Ge Te Ge Te Ge Te As Te Te As Te Ge Te Ge Te Ge Te Ge Te As Te Te As Te Ge Te Ge Te Ge Te Ge Te As Te Te As Te Ge Te Ge Te Ge Te Ge Te As Te Te As Te Ge Te Ge Te Ge Te Ge Te As Te", "substrate_atoms": 180, "positions_from_the_learned_potential_A": [[0.04, 10.47, 6.75], [-1.27, 9.13, 8.23], [-4.06, 10.03, 8.06], [-3.46, 7.18, 8.26], [-4.52, 4.03, 8.28], [-1.31, 4.54, 8.31], [-0.36, 1.76, 8.23], [-3.04, 1.91, 8.71], [-6.03, 6.81, 8.58], [-2.98, 8.76, 9.07], [-6.09, 3.47, 9.09], [-6.07, 0.0, 10.66], [-4.47, 8.31, 10.53], [-2.72, 10.29, 10.57], [-1.85, 7.77, 10.56], [-3.03, 5.26, 10.41], [-1.46, 2.93, 10.61], [-5.81, 5.0, 10.57], [-4.89, 2.47, 10.6], [-3.03, 8.76, 12.06], [-6.07, 3.5, 12.06], [-3.03, 1.75, 12.51], [-6.07, 7.01, 12.51], [-3.45, 7.12, 12.9], [-1.4, 9.22, 12.9], [-4.25, 9.94, 12.9], [-0.42, 1.86, 12.9], [-4.44, 3.97, 12.9], [-1.21, 4.69, 12.9], [-6.07, 0.0, 14.68], [-3.03, 5.26, 14.68], [-2.62, 3.39, 16.45], [-4.66, 1.29, 16.45], [-1.82, 0.57, 16.45], [-5.65, 8.65, 16.45], [-1.63, 6.55, 16.45], [-4.85, 5.83, 16.45], [-3.03, 8.76, 16.85], [-6.07, 3.5, 16.85], [-3.03, 1.75, 17.3], [-6.07, 7.01, 17.3], [-6.07, 0.0, 18.78], [-1.58, 2.26, 18.78], [-3.32, 0.23, 18.78], [-4.2, 2.76, 18.78], [-3.03, 5.26, 18.78], [-4.61, 7.52, 18.78], [-0.29, 5.49, 18.78], [-1.17, 8.02, 18.78], [-3.03, 1.75, 20.27], [-6.07, 7.01, 20.27], [-3.03, 8.76, 20.71], [-6.07, 3.5, 20.71], [-4.66, 1.29, 21.11], [-1.82, 0.57, 21.11], [-2.62, 3.39, 21.11], [-1.63, 6.55, 21.11], [-4.85, 5.83, 21.11], [-5.65, 8.65, 21.11], [-6.07, 0.0, 22.89], [-3.03, 5.26, 22.89], [-1.4, 9.22, 24.66], [-4.25, 9.94, 24.66], [-3.45, 7.12, 24.66], [-4.44, 3.97, 24.66], [-1.21, 4.69, 24.66], [-0.42, 1.86, 24.66], [-3.03, 1.75, 25.06], [-6.07, 7.01, 25.06], [-3.03, 8.76, 25.51], [-6.07, 3.5, 25.53], [-6.08, 0.01, 27.19], [-4.51, 8.19, 26.95], [-2.78, 10.26, 26.99], [-1.86, 7.73, 26.97], [-3.04, 5.25, 26.95], [-1.43, 3.04, 27.01], [-5.76, 5.03, 26.98], [-4.9, 2.5, 27.0], [-3.06, 8.71, 28.49], [-6.05, 3.5, 28.5], [-3.0, 1.57, 29.01], [-6.07, 7.18, 28.91], [-3.41, 7.01, 29.31], [-1.49, 9.27, 29.29], [-4.35, 9.81, 29.25], [-0.42, 1.92, 29.3], [-4.35, 3.86, 29.31], [-1.07, 4.77, 29.39], [-2.99, 5.13, 30.86], [-6.03, 10.47, 6.75], [4.8, 9.13, 8.23], [2.01, 10.03, 8.06], [2.61, 7.18, 8.26], [1.55, 4.03, 8.28], [-7.38, 4.54, 8.31], [-6.43, 1.76, 8.23], [-9.11, 1.91, 8.71], [0.04, 6.81, 8.58], [3.09, 8.76, 9.07], [-0.02, 3.47, 9.09], [-0.0, 0.0, 10.66], [1.6, 8.31, 10.53], [3.35, 10.29, 10.57], [4.21, 7.77, 10.56], [-9.1, 5.26, 10.41], [-7.53, 2.93, 10.61], [0.26, 5.0, 10.57], [1.18, 2.47, 10.6], [3.03, 8.76, 12.06], [-0.0, 3.5, 12.06], [-9.1, 1.75, 12.51], [-0.0, 7.01, 12.51], [2.62, 7.12, 12.9], [4.66, 9.22, 12.9], [1.82, 9.94, 12.9], [-6.48, 1.86, 12.9], [1.63, 3.97, 12.9], [-7.28, 4.69, 12.9], [0.0, 0.0, 14.68], [3.03, 5.26, 14.68], [-8.69, 3.39, 16.45], [-10.73, 1.29, 16.45], [-7.89, 0.57, 16.45], [0.42, 8.65, 16.45], [-7.7, 6.55, 16.45], [1.21, 5.83, 16.45], [3.03, 8.76, 16.85], [-0.0, 3.5, 16.85], [-9.1, 1.75, 17.3], [-0.0, 7.01, 17.3], [0.0, 0.0, 18.78], [-7.64, 2.26, 18.78], [-9.39, 0.23, 18.78], [-10.27, 2.76, 18.78], [3.03, 5.26, 18.78], [1.46, 7.52, 18.78], [-6.36, 5.49, 18.78], [-7.24, 8.02, 18.78], [-9.1, 1.75, 20.27], [-0.0, 7.01, 20.27], [3.03, 8.76, 20.71], [-0.0, 3.5, 20.71], [-10.73, 1.29, 21.11], [-7.89, 0.57, 21.11], [-8.69, 3.39, 21.11], [-7.7, 6.55, 21.11], [1.21, 5.83, 21.11], [0.42, 8.65, 21.11], [0.0, 0.0, 22.89], [3.03, 5.26, 22.89], [4.66, 9.22, 24.66], [1.82, 9.94, 24.66], [2.62, 7.12, 24.66], [1.63, 3.97, 24.66], [-7.28, 4.69, 24.66], [-6.48, 1.86, 24.66], [-9.1, 1.75, 25.06], [-0.0, 7.01, 25.06], [3.03, 8.76, 25.51], [-0.0, 3.5, 25.53], [-12.13, 0.01, 27.18], [1.56, 8.22, 26.94], [3.3, 10.27, 26.98], [4.21, 7.74, 26.97], [-9.1, 5.25, 26.94], [-7.52, 3.04, 27.01], [0.32, 5.04, 26.98], [1.18, 2.51, 27.0], [3.01, 8.75, 28.47], [0.06, 3.51, 28.51], [-9.1, 1.55, 29.08], [-0.01, 7.16, 28.9], [2.63, 7.05, 29.28], [4.58, 9.28, 29.28], [1.72, 9.86, 29.24], [-6.54, 1.92, 29.31], [1.74, 3.89, 29.35], [-7.15, 4.79, 29.41], [-9.06, 5.29, 30.87], [-0.99, 3.46, 54.69], [-9.11, 1.09, 53.11], [1.03, 2.3, 51.24], [-5.07, 10.44, 49.53], [-9.08, 1.13, 47.71], [1.01, 2.26, 45.94], [-5.04, 10.48, 44.15], [-9.11, 1.09, 42.33], [1.03, 2.3, 40.59], [-9.1, 3.43, 38.74], [-9.09, 1.14, 37.02], [1.01, 2.18, 35.19], [-0.98, 10.5, 33.52], [-9.08, 3.46, 54.69], [-5.07, 1.09, 53.11], [-7.06, 2.3, 51.24], [-1.02, 10.44, 49.53], [-5.04, 1.13, 47.71], [-7.09, 2.26, 45.94], [-0.99, 10.48, 44.15], [-5.06, 1.09, 42.33], [-7.06, 2.3, 40.59], [-5.06, 3.43, 38.74], [-5.02, 1.11, 37.02], [-7.07, 2.18, 35.18], [3.06, 10.5, 33.51], [-5.04, 3.46, 54.69], [-1.02, 1.09, 53.11], [-3.01, 2.3, 51.24], [3.03, 10.44, 49.53], [-0.99, 1.13, 47.71], [-3.04, 2.26, 45.94], [3.06, 10.48, 44.15], [-1.01, 1.09, 42.33], [-3.01, 2.3, 40.59], [-1.01, 3.43, 38.74], [-1.01, 1.11, 37.03], [-3.03, 2.26, 35.11], [-5.04, 10.5, 33.53], [1.03, 6.97, 54.69], [-7.09, 4.59, 53.11], [3.06, 5.8, 51.24], [-9.11, 3.43, 49.53], [-7.06, 4.64, 47.71], [3.03, 5.77, 45.94], [-9.08, 3.47, 44.15], [-7.08, 4.6, 42.33], [3.06, 5.81, 40.59], [-7.08, 6.93, 38.74], [-7.07, 4.63, 37.03], [3.04, 5.77, 35.21], [-5.04, 3.48, 33.57], [-7.06, 6.97, 54.69], [-3.04, 4.59, 53.11], [-5.04, 5.8, 51.24], [-5.07, 3.43, 49.53], [-3.01, 4.64, 47.71], [-5.06, 5.77, 45.94], [-5.04, 3.47, 44.15], [-3.04, 4.6, 42.33], [-5.04, 5.81, 40.59], [-3.03, 6.93, 38.74], [-3.01, 4.63, 37.03], [-5.07, 5.75, 35.19], [-0.99, 3.48, 33.58], [-3.01, 6.97, 54.69], [1.0, 4.59, 53.11], [-0.99, 5.8, 51.24], [-1.02, 3.43, 49.53], [1.03, 4.64, 47.71], [-1.02, 5.77, 45.94], [-0.99, 3.47, 44.15], [1.01, 4.6, 42.33], [-0.99, 5.81, 40.59], [1.01, 6.93, 38.74], [1.04, 4.63, 37.03], [-1.0, 5.75, 35.19], [-9.09, 3.35, 33.7], [3.06, 10.47, 54.69], [-5.07, 8.1, 53.11], [5.08, 9.3, 51.24], [-7.09, 6.93, 49.53], [-5.04, 8.14, 47.71], [5.05, 9.27, 45.94], [-7.06, 6.97, 44.15], [-5.06, 8.1, 42.33], [5.08, 9.31, 40.59], [-5.06, 10.44, 38.74], [-5.04, 8.16, 37.03], [5.05, 9.32, 35.11], [-3.01, 7.05, 33.71], [-5.04, 10.47, 54.69], [-1.02, 8.1, 53.11], [-3.01, 9.3, 51.24], [-3.04, 6.93, 49.53], [-0.99, 8.14, 47.71], [-3.04, 9.27, 45.94], [-3.01, 6.97, 44.15], [-1.01, 8.1, 42.33], [-3.01, 9.31, 40.59], [-1.01, 10.44, 38.74], [-0.98, 8.16, 37.03], [-3.04, 9.34, 35.18], [1.03, 6.96, 33.57], [-0.99, 10.47, 54.69], [3.02, 8.1, 53.11], [1.03, 9.3, 51.24], [1.0, 6.93, 49.53], [3.06, 8.14, 47.71], [1.01, 9.27, 45.94], [1.03, 6.97, 44.15], [3.03, 8.1, 42.33], [1.03, 9.31, 40.59], [3.03, 10.44, 38.74], [3.06, 8.13, 37.01], [1.01, 9.32, 35.11], [-7.04, 6.96, 33.56]], "relaxed_positions_A": [[0.04, 10.47, 6.75], [-1.27, 9.13, 8.23], [-4.06, 10.03, 8.06], [-3.46, 7.18, 8.26], [-4.52, 4.03, 8.28], [-1.31, 4.54, 8.31], [-0.36, 1.76, 8.23], [-3.04, 1.91, 8.71], [-6.03, 6.81, 8.58], [-2.98, 8.76, 9.07], [-6.09, 3.47, 9.09], [-6.07, 0.0, 10.66], [-4.47, 8.31, 10.53], [-2.72, 10.29, 10.57], [-1.85, 7.77, 10.56], [-3.03, 5.26, 10.41], [-1.46, 2.93, 10.61], [-5.81, 5.0, 10.57], [-4.89, 2.47, 10.6], [-3.03, 8.76, 12.06], [-6.07, 3.5, 12.06], [-3.03, 1.75, 12.51], [-6.07, 7.01, 12.51], [-3.45, 7.12, 12.9], [-1.4, 9.22, 12.9], [-4.25, 9.94, 12.9], [-0.42, 1.86, 12.9], [-4.44, 3.97, 12.9], [-1.21, 4.69, 12.9], [-6.07, 0.0, 14.68], [-3.03, 5.26, 14.68], [-2.62, 3.39, 16.45], [-4.66, 1.29, 16.45], [-1.82, 0.57, 16.45], [-5.65, 8.65, 16.45], [-1.63, 6.55, 16.45], [-4.85, 5.83, 16.45], [-3.03, 8.76, 16.85], [-6.07, 3.5, 16.85], [-3.03, 1.75, 17.3], [-6.07, 7.01, 17.3], [-6.07, 0.0, 18.78], [-1.58, 2.26, 18.78], [-3.32, 0.23, 18.78], [-4.2, 2.76, 18.78], [-3.03, 5.26, 18.78], [-4.61, 7.52, 18.78], [-0.29, 5.49, 18.78], [-1.17, 8.02, 18.78], [-3.03, 1.75, 20.27], [-6.07, 7.01, 20.27], [-3.03, 8.76, 20.71], [-6.07, 3.5, 20.71], [-4.66, 1.29, 21.11], [-1.82, 0.57, 21.11], [-2.62, 3.39, 21.11], [-1.63, 6.55, 21.11], [-4.85, 5.83, 21.11], [-5.65, 8.65, 21.11], [-6.07, 0.0, 22.89], [-3.03, 5.26, 22.89], [-1.4, 9.22, 24.66], [-4.25, 9.94, 24.66], [-3.45, 7.12, 24.66], [-4.44, 3.97, 24.66], [-1.21, 4.69, 24.66], [-0.42, 1.86, 24.66], [-3.03, 1.75, 25.06], [-6.07, 7.01, 25.06], [-3.03, 8.76, 25.49], [-6.07, 3.5, 25.51], [-6.07, 0.01, 27.13], [-4.5, 8.2, 26.95], [-2.78, 10.26, 27.0], [-1.87, 7.74, 26.97], [-3.04, 5.26, 26.89], [-1.43, 3.04, 27.04], [-5.76, 5.03, 26.99], [-4.91, 2.49, 27.0], [-3.05, 8.73, 28.48], [-6.04, 3.49, 28.49], [-2.99, 1.57, 28.96], [-6.07, 7.19, 28.86], [-3.41, 7.02, 29.31], [-1.49, 9.29, 29.31], [-4.36, 9.8, 29.26], [-0.42, 1.93, 29.34], [-4.32, 3.85, 29.3], [-1.02, 4.79, 29.44], [-2.98, 5.15, 30.77], [-6.03, 10.47, 6.75], [4.8, 9.13, 8.23], [2.01, 10.03, 8.06], [2.61, 7.18, 8.26], [1.55, 4.03, 8.28], [-7.38, 4.54, 8.31], [-6.43, 1.76, 8.23], [-9.11, 1.91, 8.71], [0.04, 6.81, 8.58], [3.09, 8.76, 9.07], [-0.02, 3.47, 9.09], [-0.0, 0.0, 10.66], [1.6, 8.31, 10.53], [3.35, 10.29, 10.57], [4.21, 7.77, 10.56], [-9.1, 5.26, 10.41], [-7.53, 2.93, 10.61], [0.26, 5.0, 10.57], [1.18, 2.47, 10.6], [3.03, 8.76, 12.06], [0.0, 3.5, 12.06], [-9.1, 1.75, 12.51], [0.0, 7.01, 12.51], [2.62, 7.12, 12.9], [4.66, 9.22, 12.9], [1.82, 9.94, 12.9], [-6.48, 1.86, 12.9], [1.63, 3.97, 12.9], [-7.28, 4.69, 12.9], [0.0, 0.0, 14.68], [3.03, 5.26, 14.68], [-8.69, 3.39, 16.45], [-10.73, 1.29, 16.45], [-7.89, 0.57, 16.45], [0.42, 8.65, 16.45], [-7.7, 6.55, 16.45], [1.21, 5.83, 16.45], [3.03, 8.76, 16.85], [0.0, 3.5, 16.85], [-9.1, 1.75, 17.3], [0.0, 7.01, 17.3], [0.0, 0.0, 18.78], [-7.64, 2.26, 18.78], [-9.39, 0.23, 18.78], [-10.27, 2.76, 18.78], [3.03, 5.26, 18.78], [1.46, 7.52, 18.78], [-6.36, 5.49, 18.78], [-7.24, 8.02, 18.78], [-9.1, 1.75, 20.27], [0.0, 7.01, 20.27], [3.03, 8.76, 20.71], [0.0, 3.5, 20.71], [-10.73, 1.29, 21.11], [-7.89, 0.57, 21.11], [-8.69, 3.39, 21.11], [-7.7, 6.55, 21.11], [1.21, 5.83, 21.11], [0.42, 8.65, 21.11], [0.0, 0.0, 22.89], [3.03, 5.26, 22.89], [4.66, 9.22, 24.66], [1.82, 9.94, 24.66], [2.62, 7.12, 24.66], [1.63, 3.97, 24.66], [-7.28, 4.69, 24.66], [-6.48, 1.86, 24.66], [-9.1, 1.75, 25.06], [0.0, 7.01, 25.06], [3.03, 8.76, 25.49], [-0.0, 3.5, 25.51], [-12.13, 0.01, 27.13], [1.57, 8.22, 26.95], [3.31, 10.27, 26.99], [4.2, 7.75, 26.97], [-9.11, 5.27, 26.89], [-7.51, 3.05, 27.03], [0.32, 5.03, 26.98], [1.18, 2.49, 27.0], [3.01, 8.76, 28.47], [0.06, 3.5, 28.5], [-9.09, 1.56, 28.99], [-0.01, 7.18, 28.86], [2.63, 7.05, 29.28], [4.58, 9.29, 29.31], [1.72, 9.85, 29.25], [-6.53, 1.94, 29.35], [1.77, 3.89, 29.32], [-7.09, 4.81, 29.45], [-9.05, 5.27, 30.78], [-0.99, 3.45, 54.7], [-9.12, 1.07, 53.11], [1.03, 2.28, 51.25], [-5.07, 10.42, 49.53], [-9.08, 1.12, 47.71], [1.0, 2.25, 45.95], [-5.04, 10.46, 44.16], [-9.11, 1.08, 42.34], [1.03, 2.29, 40.6], [-9.11, 3.42, 38.75], [-9.07, 1.14, 37.03], [0.97, 2.16, 35.18], [-0.99, 10.48, 33.53], [-9.09, 3.45, 54.7], [-5.07, 1.07, 53.11], [-7.06, 2.28, 51.25], [-1.02, 10.42, 49.53], [-5.04, 1.12, 47.71], [-7.09, 2.25, 45.95], [-0.99, 10.46, 44.16], [-5.06, 1.08, 42.34], [-7.06, 2.29, 40.6], [-5.06, 3.42, 38.75], [-5.0, 1.11, 37.02], [-7.09, 2.15, 35.19], [3.06, 10.47, 33.5], [-5.04, 3.45, 54.7], [-1.02, 1.07, 53.11], [-3.01, 2.28, 51.25], [3.02, 10.42, 49.53], [-0.99, 1.12, 47.71], [-3.04, 2.25, 45.95], [3.05, 10.46, 44.16], [-1.02, 1.08, 42.34], [-3.01, 2.29, 40.6], [-1.01, 3.42, 38.75], [-0.99, 1.11, 37.03], [-3.06, 2.22, 35.07], [-5.03, 10.48, 33.53], [1.03, 6.95, 54.7], [-7.09, 4.58, 53.11], [3.05, 5.79, 51.25], [-9.11, 3.42, 49.53], [-7.06, 4.62, 47.71], [3.03, 5.75, 45.95], [-9.08, 3.45, 44.16], [-7.08, 4.58, 42.34], [3.06, 5.79, 40.6], [-7.08, 6.92, 38.75], [-7.05, 4.63, 37.04], [2.99, 5.73, 35.17], [-5.04, 3.46, 33.56], [-7.06, 6.95, 54.7], [-3.05, 4.58, 53.11], [-5.04, 5.79, 51.25], [-5.07, 3.42, 49.53], [-3.01, 4.62, 47.71], [-5.07, 5.75, 45.95], [-5.04, 3.45, 44.16], [-3.04, 4.58, 42.34], [-5.04, 5.79, 40.6], [-3.04, 6.92, 38.75], [-3.0, 4.62, 37.03], [-5.09, 5.72, 35.16], [-0.96, 3.46, 33.58], [-3.02, 6.95, 54.7], [1.0, 4.58, 53.11], [-0.99, 5.79, 51.25], [-1.02, 3.42, 49.53], [1.03, 4.62, 47.71], [-1.02, 5.75, 45.95], [-0.99, 3.45, 44.16], [1.01, 4.58, 42.34], [-0.99, 5.79, 40.6], [1.01, 6.92, 38.75], [1.05, 4.63, 37.03], [-1.04, 5.71, 35.17], [-9.08, 3.35, 33.71], [3.05, 10.46, 54.7], [-5.07, 8.08, 53.11], [5.08, 9.29, 51.25], [-7.09, 6.92, 49.53], [-5.04, 8.13, 47.71], [5.05, 9.26, 45.95], [-7.06, 6.96, 44.16], [-5.06, 8.09, 42.34], [5.08, 9.3, 40.6], [-5.06, 10.42, 38.75], [-5.02, 8.15, 37.03], [5.02, 9.27, 35.08], [-3.0, 7.05, 33.7], [-5.04, 10.46, 54.7], [-1.02, 8.08, 53.11], [-3.01, 9.29, 51.25], [-3.05, 6.92, 49.53], [-0.99, 8.13, 47.71], [-3.04, 9.26, 45.95], [-3.01, 6.96, 44.16], [-1.02, 8.09, 42.34], [-3.01, 9.3, 40.6], [-1.01, 10.42, 38.75], [-0.97, 8.15, 37.03], [-3.07, 9.31, 35.16], [1.02, 6.96, 33.59], [-0.99, 10.46, 54.7], [3.02, 8.08, 53.11], [1.03, 9.29, 51.25], [1.0, 6.92, 49.53], [3.06, 8.13, 47.71], [1.0, 9.26, 45.95], [1.03, 6.96, 44.16], [3.03, 8.09, 42.34], [1.03, 9.3, 40.6], [3.03, 10.42, 38.75], [3.07, 8.13, 37.01], [0.98, 9.27, 35.09], [-7.01, 6.97, 33.57]], "largest_force_eV_per_A": 0.022}, "notes_on_the_results": {"warnings": ["Ba₄Ta₂O₉'s bare levels, and so the dipole, are those of its partly filled plane, and may be far from a real surface's. So may the line-up, where the crystals hardly bond.", "Spin–orbit coupling may close or invert Ge₄As₂Te₇'s gap, so its edges may be out by a few tenths of an eV.", "The comparison with measurements had no search of the whole zone, and took every spin–orbit shift from r²SCAN, so it doesn't test how the edges of Ge₄As₂Te₇ are found here."]}, "run_times": ["structure search with the learned potential PET-MAD and D3 (297 atoms): 684 s on 16 vCPUs (Intel Xeon).", "r²SCAN+rVV10 potentials and edges of a bulk crystal in our DFT code, 2 runs (13 to 30 atoms): 8 to 9 s each on 16 vCPUs (AMD EPYC).", "HSE06 band edges of a bulk crystal in our DFT code (30 atoms): 21 s on 60 vCPUs (AMD EPYC).", "HSE06 band edges of a bulk crystal in our DFT code (13 atoms): 43 s on 16 vCPUs (AMD EPYC).", "r²SCAN+rVV10 relaxation of a slab in our DFT code (297 atoms): 3,657 s on 60 vCPUs (Intel Xeon).", "r²SCAN+rVV10 single point of a slab in our DFT code (297 atoms): 698 s on 60 vCPUs (Intel Xeon).", "r²SCAN+rVV10 relaxation of a slab in our DFT code, 2 runs (117 to 180 atoms): 200 to 507 s each on 16 vCPUs (Intel Xeon).", "r²SCAN+rVV10 single point of a slab in our DFT code, 2 runs (117 to 180 atoms): 150 to 180 s each on 16 vCPUs (Intel Xeon).", "r²SCAN+rVV10 relaxation of a slab in our DFT code, with no result as it stopped with an error, 2 runs: 1,413 to 1,588 s each on 16 vCPUs (Intel Xeon).", "r²SCAN+rVV10 single point of a slab in our DFT code, with no result as it stopped with an error, 2 runs: 1,943 to 2,267 s each on 16 vCPUs (Intel Xeon).", "HSE06 band edges of Ba₄Ta₂O₉, at listed points and over the zone, in our DFT code (30 atoms): 40 s on 16 vCPUs (AMD EPYC).", "HSE06 band edges of Ge₄As₂Te₇, at listed points and over the zone, in our DFT code (13 atoms): 103 s on 16 vCPUs (AMD EPYC).", "HSE06 band edges of Ge₄As₂Te₇ over the zone, without and with spin–orbit coupling, each started from r²SCAN, in our DFT code (13 atoms): 436 s on 16 vCPUs (Intel Xeon)."]}